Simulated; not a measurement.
{"formula": "SrSc5Al3", "space_group": "P6_3/mcm", "property": "a calculation that gave no result", "of": {"calculation": "magnetocrystalline anisotropy", "settings": {"functional": "r2SCAN", "self-consistent": false}}, "method": {"name": "magnetocrystalline anisotropy, for the crystal as relaxed in r²SCAN", "program": "dft"}, "caution": "The crystal's structure or ground state is in some doubt; see the notes after the results.", "structure": {"cell": {"a": 8.689, "c": 6.354}, "sites": [["Sc", "4d", "1/3", "2/3", 0], ["Sc", "6g", 0.3381, 0, 0.25], ["Sr", "2b", 0, 0, 0], ["Al", "6g", 0.6567, 0, 0.25]], "relaxed_in": "r²SCAN", "starting_structure": "a guess, made by putting other elements into a known structure and scaling its cell"}, "ground_state": {"method": "r²SCAN", "program": "dft", "energy_above_hull_meV_per_atom": 148, "magnetic_order": "ferromagnetic", "kind_of_order_is_decided_in_this_method": false}, "notes_on_the_results": {"notes": ["The anisotropy is not settled, since the spins' response to spin–orbit coupling could not be solved.", "The remaining notes are on the crystal's structure and ground state.", "The magnetic order is undecided, since the lowest states are too close to rank with confidence. DFT often gives a metal weak moments that the real one lacks, so this one's may not be real."]}, "run_times": {"this_calculation": ["r²SCAN single point with force-theorem magnetic anisotropy, stopped by an error (18 atoms, 150 k-points, spin-polarised): 65 s on 16 vCPUs (AMD EPYC)."]}}